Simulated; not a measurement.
{"formula": "Gd3VO7", "space_group": "C222_1", "property": "orbital make-up of the electronic states", "method": {"name": "r²SCAN, with Löwdin's projections of the states", "program": "our DFT code", "known_error": "In our tests on 61 crystals, our DFT code and VASP agreed within 0.05 eV on a centre and 1 point on a share nine times in ten, but another choice of orbitals often changes a share by 10 to 60% of itself, and typically moves a centre by 0.1 eV, or by 0.3 for an early metal's d and 0.7 for a metal's p."}, "notes": ["Our DFT code projects the states on free atoms' orbitals, made orthogonal by Löwdin's method, and our own script averages over energy, so counts and shares are approximate.", "A shell's centre is the mean energy of the middle 80% of its filled states, over all its element's atoms, and its marks are the means around their 10% and 90% points. Its count includes its share of the bonds, so a formally empty shell has one too.", "What a shell has below the lowest energy that is counted, as in the 2s bands of N, O and F, is left out, so its count can be short.", "r²SCAN puts Gd's filled 4f states about 3 eV too high, and its empty ones too low.", "Energies are from the valence-band top, and states are counted down to −12 eV. A shell may have gaps between its marks, so its centre is a mean and needn't be a level. Weight in a distant band can pull a mark far out, and the centre too.", "The shares of the highest filled and the lowest empty state are means over any states that are degenerate with them. Those within 0.3 eV can differ, since a flatter band nearby can outweigh that state.", "The rest of the states lies in shells that aren't named, such as most elements' outer s, or in no orbital, as between the atoms. Most metals' empty p shells aren't projected on, so their neighbours' counts and shares take in part of that weight.", "The d shell of Gd is wide enough to take in part of the neighbours' states, so its weight in the filled states can be too high.", "These states are calculated without spin–orbit coupling, which would split Gd 4f.", "The remaining notes are on the crystal's structure and ground state.", "The gap in r²SCAN is typically 20 to 30% too narrow, by our tests.", "r²SCAN can choose the wrong magnetic order, or give one to a crystal that really has none."], "caution": "The crystal's structure or ground state is in some doubt; see the notes after the results.", "structure": {"cell": {"a": 7.574, "b": 10.435, "c": 7.337}, "sites": [["Gd", "4a", 0.0502, 0, 0], ["Gd", "8c", 0.2306, 0.2726, 0.7631], ["V", "4a", 0.5086, 0, 0], ["O", "4b", 0, 0.1296, 0.25], ["O", "4b", 0, 0.556, 0.25], ["O", "4b", 0, 0.8604, 0.25], ["O", "8c", 0.1612, 0.3776, 0.0475], ["O", "8c", 0.1961, 0.3777, 0.4795]], "relaxed_in": "r²SCAN", "starting_structure": "a guess, made by putting other elements into another crystal's structure, and relaxing or resizing it with learned potentials"}, "values": {"filled_shells": {"Gd 5d": {"electrons_per_atom": 1.2, "centre_eV": -2.46, "lower_mark_eV": -4.1, "upper_mark_eV": -0.9}, "Gd 4f": {"electrons_per_atom": 7.1, "centre_eV": -2.12, "lower_mark_eV": -2.6, "upper_mark_eV": -1.4}, "V 3d": {"electrons_per_atom": 2.8, "centre_eV": -3.79, "lower_mark_eV": -4.7, "upper_mark_eV": -1.8}, "O 2p": {"electrons_per_atom": 4.8, "centre_eV": -2.11, "lower_mark_eV": -4.1, "upper_mark_eV": -0.5}}, "shares_within_0.3_eV_of_the_valence_band_top_percent": {"O 2p": 81, "Gd 4f": 13, "Gd 5d": 3, "V 3d": 1, "the rest": 3}, "shares_within_0.3_eV_of_the_conduction_band_bottom_percent": {"V 3d": 74, "O 2p": 20, "Gd 5d": 3, "Gd 4f": 1, "the rest": 2}, "shares_of_the_highest_filled_state_percent": {"O 2p": 85, "Gd 4f": 12, "Gd 5d": 1, "the rest": 2}, "shares_of_the_lowest_empty_state_percent": {"V 3d": 78, "O 2p": 16, "Gd 5d": 5, "Gd 4f": 1, "the rest": 1}}, "ground_state": {"method": "r²SCAN", "program": "our DFT code", "energy_above_hull_meV_per_atom": 75, "magnetic_order": "antiferromagnetic", "kind_of_order_is_decided_in_this_method": false}, "notes_on_the_results": {"notes": ["The remaining notes are on the crystal's structure and ground state.", "Learned potentials relaxed some other structures of this formula and put them higher, and DFT didn't calculate them, so one may still be lower.", "The magnetic order is undecided, since the lowest states are too close to rank with confidence.", "The gap depends on the order: in r²SCAN and on the same k-points, another state, with a net moment of 7.0 μB per formula unit, has a gap that is 0.13 eV narrower."]}, "run_times": {"this_property": ["Our DFT code, r²SCAN single point with density of states (22 atoms, 4×4×4 k-mesh, 648-point k-mesh for the density of states, spin-polarised): 3.5 min on 16 vCPUs (AMD EPYC)."]}}